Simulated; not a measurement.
{"reaction": "MoOCl4 + CH3C(O)OH → MoO(CH3C(O)O)Cl3 + HCl", "what": "Protolysis in the gas: the CH3C(O)O of CH3C(O)OH takes the place of Cl on Mo, and that leaves with its H.", "abbreviations": {"CH3C(O)O": "acetate"}, "about": "One reaction of two uncharged molecules in the gas. The first is a precursor for atomic layer or chemical vapour deposition, a fragment of one or the product of its earlier exchanges, and the other a co-reactant, etchant, by-product or radical that it may meet. Such reactions run where doses overlap, and are only analogues of those on a surface. The reaction was listed by rule, so the same pair may react faster in another way, and its molecules may never have been made. Each is taken as a monomer, though some, such as BH3 and many of Al's, dimerise. Formulas show which atoms are joined, and no multiple bonds.", "method": {"program": "PySCF 2.15.1, in Gaussian basis sets with density fitting. Elements beyond Kr have scalar-relativistic core potentials, and lighter ones no relativity.", "search": "The learned potential OrbMol-v2 searched each molecule's shapes, conformers and spins. It sought the path from random guesses with the bonds half made, and by drawing the free molecules together, and followed each saddle down on both sides. Isomers of one complex are taken to interconvert freely.", "structures": "The lowest few forms of each molecule and the lowest path's saddles were relaxed in ωB97X-D3(BJ), in def2-TZVP with def2-SVP on C and H. So were that path's intermediates, and the reactants' complex and the deepest one where the potential binds them by over 34 kJ/mol, in one whole spin. That functional also gave the harmonic vibrations (by finite differences), the dipoles, the Mayer bond orders and the Hirshfeld charges, whose free atoms are spherical, spin-restricted Hartree–Fock ones.", "energies": "Single points on those structures in def2-TZVPD, with no counterpoise correction. ωB97M-V is the main method, and each molecule has the spin that is lowest in it. Open shells are unrestricted, and so is a singlet saddle, pair's complex or molecule with a partly filled d shell, where ωB97X-D3(BJ) finds that lower. Those states were tested for stability only in that functional, from which the others start. The d⁰ molecules of Cr, Ru and Os were tested too, unless a doubt says otherwise, but are taken as open shells only where all four functionals prefer that by 8 kJ/mol or more, since exact exchange favours it. Other singlet molecules are restricted and untested. r²SCAN has no exact exchange, and usually puts barriers too low. Spin–orbit coupling is left out, but for the levels of free O, OH and halogen atoms, which are from separate first-order PBE0 runs in our DFT code.", "CCSD(T)": "On restricted Hartree–Fock orbitals with a frozen core, in def2-TZVPP, plus MP2's change on going to def2-QZVPP. It isn't extrapolated to a complete basis. Transition metals' outer s and p shells, and the d shells of Ga to Br and In to I, are correlated in these valence bases with no counterpoise correction, which overbinds their saddles and complexes (by up to 26 kJ/mol, or 39%, in a few tests in MP2).", "thermal_terms": "Ideal gases at 1 bar, of rigid rotors with unscaled harmonic vibrations, each in one conformer. The entropy of modes under about 100 cm⁻¹ is damped by Grimme's formula. All the methods share these terms.", "rates": "Transition-state theory from the free reactants over each saddle, with Eckart's tunnelling. That is in series with their meeting, as hard spheres 5 Å across, and with the products' parting, by detailed balance with such a meeting (or for a single product, with its falling apart at kT/h). They're forward rates, in the limit of high pressure, with any complex in a steady state. An error of 10 kJ/mol changes one eightfold at 300 °C. The shared entropies' error can be tenfold too, and isn't in the spread."}, "known_errors": ["Against measurements on small molecules, ωB97M-V missed three of our five marks. Its reaction enthalpies are off by 7 kJ/mol on average (8%) in 27 cases with no transition metal, which passed, and by 20 (24%) in 14 with one, which missed. Its 16 rates of abstraction are off threefold on average, which passed. Its 12 other rates are off twentyfold, and their changes between like cases by 106%, which missed. The worst are its only two of transition metals: Ti(NMe2)4 with NH3 is ten million times too slow, for no known reason, and Fe(CO)4 with H2, which changes spin, 20,000 times too fast. Its 20 activation energies are off by 7 kJ/mol (42%), which missed. In that order CCSD(T), which lacks that Ti case, is off by 6%, 16%, elevenfold, eightfold and 21%. Four more cases have no calculated rate. Nearly all the rates are of silanes and germanes, and none is of Mo, W, Ru, Rh or Ir, nor of an exchange between centres, a silylation, an addition to an oxo or a transfer of O.", "In 47 random cases with a rate, most of them small, a separate search from other random starts gave one over ten times higher in 1 (2%), by 300,000 times, and over ten times lower in 2.", "DFT refines only the potential's lowest saddle for a stage, unless that fails. "], "molecules": {"MoOCl4": {"spin": "singlet", "reacting_bonds": ["Mo–Cl 2.27 Å, order 1.09"], "charges_e": ["Mo +0.82"], "dipole_D": 0.01, "symmetry_number": 4}, "CH3C(O)OH": {"spin": "singlet", "reacting_bonds": ["H–O 0.97 Å, order 0.95"], "dipole_D": 1.77, "symmetry_number": 1}, "MoO(CH3C(O)O)Cl3": {"spin": "singlet", "reacting_bonds": ["Mo–O 2.02 Å, order 0.70; summed over that group's 2 donor atoms, 1.08"], "charges_e": ["Mo +0.85"], "dipole_D": 2.63, "symmetry_number": 1}, "HCl": {"spin": "singlet", "reacting_bonds": ["H–Cl 1.28 Å, order 0.99"], "dipole_D": 1.26, "symmetry_number": 1}}, "reaction_enthalpy_at_298_K_kJ_mol": {"ωB97M-V": -15.2, "PW6B95-D3(BJ)": -7.3, "PBE0-D3(BJ)": -1.7, "r²SCAN-D4": -11.7, "CCSD(T)": -17.3, "range": "15.6 kJ/mol, 147% of their mean size", "signs": "too near zero to tell"}, "of_which_zero_point_kJ_mol": -12.2, "reaction_entropy_at_298_K_J_mol_K": -24.6, "ωB97M-V_reaction_free_energy_at_1_bar_kJ_mol": {"100 °C": -5.8, "200 °C": -3.1, "300 °C": -0.6, "400 °C": 1.8}, "paths": [{"whole_spin": "singlet", "tries": 192, "path": "The lowest found. A lower one may exist.", "stages": [{"saddle_between": "the reactants' complex and the products' complex, by descents in DFT", "imaginary_mode_cm-1": "28i", "enthalpy_over_the_free_reactants_at_298_K_kJ_mol": {"ωB97M-V": -16.5, "PW6B95-D3(BJ)": -10.6, "PBE0-D3(BJ)": -10.0, "r²SCAN-D4": -15.1, "CCSD(T)": -13.8, "range": "6.5 kJ/mol, 49% of their mean size", "signs": "agree"}, "of_which_zero_point_kJ_mol": -7.9, "entropy_at_298_K_J_mol_K": -163.9, "parting": ["Mo–Cl 3.97 Å, order 0.06", "H–O 1.91 Å, order 0.02"], "forming": ["Mo–O 1.94 Å, order 0.78; summed over that group's 2 donor atoms, 0.87", "H–Cl 1.29 Å, order 0.95"], "charge_on_the_first_reactants_atoms_e": 0.05, "structure_Å": "Mo 0.00 0.00 0.00; Cl 2.03 -0.35 0.94; Cl -1.64 1.52 -0.33; Cl 0.34 2.76 2.84; Cl -0.95 -0.54 1.97; O -0.36 -1.31 -0.89; C 2.23 2.70 -2.42; H 1.50 2.77 -3.24; H 2.67 3.68 -2.23; H 3.00 1.98 -2.72; C 1.54 2.19 -1.19; O 0.98 0.99 -1.35; O 1.47 2.78 -0.13; H 0.87 2.93 1.67"}], "lowest_complexes_found": [{"what": "the reactants' complex", "enthalpy_over_the_free_reactants_at_298_K_kJ_mol": {"ωB97M-V": -72.9, "PW6B95-D3(BJ)": -67.2, "PBE0-D3(BJ)": -67.0, "r²SCAN-D4": -70.0, "range": "5.9 kJ/mol, 9% of their mean size", "signs": "agree"}, "entropy_at_298_K_J_mol_K": -158.9, "parting": ["Mo–Cl 2.37 Å, order 0.90", "H–O 0.99 Å, order 0.89"], "forming": ["Mo–O 2.35 Å, order 0.24", "H–Cl 2.14 Å, order 0.12"], "charge_on_the_first_reactants_atoms_e": -0.11}]}], "rates": {"°C": [100, 200, 300, 400], "log10_rate_constant_cm3_per_molecule_and_s": {"ωB97M-V": [-12.8, -13.2, -13.4, -13.5], "PW6B95-D3(BJ)": [-13.6, -13.8, -13.9, -14.0], "PBE0-D3(BJ)": [-13.7, -13.9, -14.0, -14.0], "r²SCAN-D4": [-13.0, -13.3, -13.5, -13.6], "CCSD(T)": [-13.2, -13.5, -13.6, -13.7], "range": [0.9, 0.7, 0.6, 0.5]}, "ωB97M-V_log10_chance_per_collision": [-3.3, -3.7, -4.0, -4.1], "ωB97M-V_limited_at_300_°C_by": "a saddle", "ωB97M-V_tunnelling_factor_at_the_highest_saddle": [1.0, 1.0, 1.0, 1.0]}, "doubts": ["Some of these results are doubtful; see the notes after them."], "notes_on_the_results": {"doubts": ["Its highest saddle lies below the free reactants in electronic energy, where transition-state theory overstates the rate. No barrier was sought on the way into the complex before it."]}, "run_times": ["search over shapes, conformers and spins, with the learned potential OrbMol-v2, 4 runs (2 to 12 atoms): 10 to 32 s each on 4 vCPUs (AMD EPYC, Intel Xeon).", "ωB97X-D3(BJ) relaxations and vibrations, and single points in four functionals, in PySCF, 2 runs (6 to 12 atoms): 326 to 1,520 s each on 8 vCPUs (AMD EPYC, Intel Xeon).", "ωB97X-D3(BJ) relaxations and vibrations, and single points in four functionals, in PySCF, 2 runs (2 to 8 atoms): 8 to 142 s each on 4 vCPUs (AMD EPYC).", "search for a reaction's path, with the learned potential OrbMol-v2, 2 runs (14 atoms): 290 to 505 s each on 16 vCPUs (AMD EPYC, Intel Xeon).", "ωB97X-D3(BJ) saddle search and vibrations, and single points in four functionals, in PySCF (14 atoms): 3,805 s on 16 vCPUs (Intel Xeon).", "ωB97X-D3(BJ) relaxation of a complex, its vibrations, and single points in four functionals, in PySCF (14 atoms): 1,294 s on 16 vCPUs (AMD EPYC).", "CCSD(T) in a triple-zeta basis, and MP2 in that and a quadruple-zeta one, in PySCF, 2 runs (12 to 14 atoms): 4,194 to 12,153 s each on 32 vCPUs (AMD EPYC).", "CCSD(T) in a triple-zeta basis, and MP2 in that and a quadruple-zeta one, in PySCF, 2 runs (6 to 8 atoms): 94 to 504 s each on 8 vCPUs (AMD EPYC).", "CCSD(T) in a triple-zeta basis, and MP2 in that and a quadruple-zeta one, in PySCF (2 atoms): 4 s on 4 vCPUs (AMD EPYC)."]}